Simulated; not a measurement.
{"formula": "ScRh2Ga3", "space_group": "Cmcm", "property": "plasma frequency and Fermi velocity", "method": {"name": "r²SCAN", "program": "The DFT code and BoltzTraP2 26.3.1", "known_error": "In our tests on 28 metals, its plasma frequencies missed the measured ones by 13% in the median and were mostly too high, most of all in the magnets Fe and FeSn, at 1.7 and 2.6 times the measured."}, "notes": ["BoltzTraP2 interpolated the bands from 1197 irreducible k-points. The sums over the Fermi surface are at 300 K, without spin–orbit coupling. The plasma frequency is Drude's, unscreened. All electrons are taken to have one mean free path λ, which isn't calculated. Correlations that make electrons heavier are left out."], "structure": {"cell": {"a": 8.946, "b": 7.813, "c": 5.601}, "sites": [["Sc", "4c", 0, 0.1173, 0.25], ["Rh", "8e", 0.2683, 0, 0], ["Ga", "4c", 0, 0.4879, 0.25], ["Ga", "8g", 0.1588, 0.7722, 0.25]], "relaxed_in": "r²SCAN", "starting_structure": "a guess, made by putting other elements into a known structure and scaling its cell"}, "values": {"plasma_frequency_eV": 4.33, "rms_fermi_velocity_1e5_m_per_s": 5.63, "resistivity_times_mean_free_path_1e-16_ohm_m2": 15.5, "lowest_plasma_frequency_eV": 3.47, "highest_plasma_frequency_eV": 4.97, "resistivity_times_mean_free_path_along_best_axis_1e-16_ohm_m2": 12.4, "resistivity_times_mean_free_path_along_worst_axis_1e-16_ohm_m2": 21.9}, "ground_state": {"method": "r²SCAN", "program": "dft", "energy_above_hull_meV_per_atom": 97, "magnetic_order": "none"}, "notes_on_the_results": {"notes": ["The plasma frequency is 4.97 eV along b, 4.42 along a and 3.47 along c, with a root mean square of 4.33.", "The resistivity times λ is 12.4 × 10⁻¹⁶ Ω m² along b, 14.8 along a and 21.9 along c, with a harmonic mean of 15.5."]}, "run_times": {"this_property": ["r²SCAN single point with band energies, 7 runs (12 atoms, 240 k-points): from 16 s (bands at 75 k-points) to 1.8 min (bands at 1,197 k-points) on 16 vCPUs (AMD EPYC), summing to 4.8 min.", "BoltzTraP2, band interpolation and Boltzmann transport, 4 runs (12 atoms, 6 bands): from 4 s (75 irreducible k-points) to 10 s (1,197 irreducible k-points) on 4 vCPUs (AMD EPYC), summing to 22 s.", "Together these used 77 vCPU-minutes."]}}